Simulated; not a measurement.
{"material": "I4/mmm TiH₂(101) on P6₃mc AlN(11-20)", "family": "metals on semiconductors and insulators", "design": {"substrate": "AlN", "film": "TiH2", "fit": 1}, "method": "One abrupt interface between two stoichiometric slabs in vacuum, at 0 K, with the film strained to the substrate. Indices are on the axes of each space group's standard setting. Each crystal was relaxed beforehand in r²SCAN+rVV10 in VASP. The learned potential PET-MAD ranked its faces and endings, and with D3 chose the arrangement, and but for magnetic metals and some other magnets set the film's thinning and inner displacements and each slab's far face, which DFT holds as they are. r²SCAN+rVV10 in our DFT code (PAW, 480 eV, dipole correction) relaxed up to 6 Å on each side of the interface, and the same atoms of each slab alone, for up to three pairs of endings. The values are those of the pair with the highest work of separation less the cost of its two cuts, which is the potential's less what the bare slabs gain in DFT. Band edges are those of the unstrained bulk crystals in HSE06, plus any spin–orbit shift from r²SCAN in VASP, lined up by the atoms' potentials in each slab's middle, and followed to the interface along any field there.", "check_against_measurements": {"summary": "The barriers were compared with published measurements on 249 pairs, whatever face was measured and with a pair's two barriers related by its measured gap, and were 0.45 eV off for electrons and 0.53 for holes (root mean square), with the largest misses on wide gaps. Their differences between two substrates under one metal beat predicting none, though for electrons only narrowly without the gaps of over 5 eV, but those between two metals on one substrate didn't: they were 0.44 eV off against 0.38, though 70% of those measured at 0.2 eV or more had the right sign. The works were compared with those of 62 pairs, mostly from liquid drops on ceramics or glass and then raised by 28% (the median by which the solid metals' calculated surface energies exceed their liquids' measured surface tensions), and were 0.76 J/m² too high on average, most of all on nitrides, SiC and diamond, and their differences were worse than predicting none (1.04 against 0.54 J/m²). The dipole is unchecked. Where two metals' barriers were calculated to differ by 0.65 eV or more, the measured difference was typically a third of that, so a ranking of metals is the calculation's, and may not hold in real contacts. The 25 electron barriers that were calculated at 0.6 eV or less, with 1.5 eV or more for holes, were 0.5 eV too low on average. About a fifth of the library was added after this comparison: most of its magnets, ordered alloys and semimetals, every crystal of over 24 atoms, and those with Pr, Nd or a noble gas. Eleven electron barriers with those metals, seven of them Cr's, were then 0.77 eV off, or 0.43 without Cr on BN, which was 2.2 eV too low. Three more were stopped unfinished.", "properties": {"electron barrier": {"bar": "missed, with an error in a change of substrate of 0.63 eV, against a bar of 0.40 and 1.31 for predicting no change", "least_change_taken_as_resolved": "0.65 eV"}, "hole barrier": {"bar": "missed, with an error in a change of substrate of 0.80 eV, against a bar of 0.40 and 1.71 for predicting no change", "least_change_taken_as_resolved": "0.8 eV"}}, "failed": {"a barrier's change between two metals on one substrate": "an error of 0.44 eV, against a bar of 0.40 and 0.38 for predicting no change", "work of separation": "an error in a change of 1.04 J/m², against a bar of 0.45 and 0.54 for predicting no change"}}, "known_limit": "Against measurements of liquid metals on crystals with a gap, this method's works of separation did worse than predicting no change. They are those of ideal, clean faces, and can be many times the measured ones, above all on diamond, SiC and nitrides.", "warnings": ["Nothing tests how far the two crystals would react in time, or whether this interface could be grown. Other faces, endings or oxygen contents can give very different values."], "caution": "Some of these results are doubtful; see the notes after them.", "substrate": {"formula": "AlN", "space_group": "P6_3mc", "lattice_lengths_A": [3.102, 3.102, 4.972], "face": "(11-20)", "cells_in_the_ending": 1, "outer_planes_before_relaxing": "Al₂N₂, Al₂N₂ at 1.6 Å", "on_the_relaxed_bare_face": "each element's outermost atom lies at a depth of 0.0 Å for N and 0.2 Å for Al", "hse06_gap_eV": 5.64, "r2scan_rvv10_gap_without_spin_orbit_coupling_eV": 4.88, "spin_orbit_coupling_included": false, "bare_ionisation_energy_eV": 6.84, "bare_electron_affinity_eV": 1.2}, "film": {"formula": "TiH2", "space_group": "I4/mmm", "lattice_lengths_A": [3.194, 3.194, 4.168], "face": "(101)", "cells_in_the_ending": 1, "outer_planes_before_relaxing": "H, Ti at 0.6 Å, H at 1.3 Å, H at 2.5 Å", "on_the_relaxed_bare_face": "each element's outermost atom lies at a depth of 0.0 Å for H and 0.8 Å for Ti", "note": "The lattice lengths are the unstrained crystal's, and the bare levels the strained film's.", "bare_work_function_eV": 3.95}, "fit": "6 cells of TiH₂(101) on 2 of AlN(11-20), with [10-1] along [1-100], in 53.4 Å² and 168 atoms; the film is strained by +3.8% and +2.3% in the plane and −3.5% along its normal", "values": {"electron_barrier_eV": 2.37, "hole_barrier_eV": 3.27, "work_of_separation_J_per_m2": 1.58, "shortest_distance_across_A": 1.7, "interface_dipole_eV": 0.38}, "standard_errors": {}, "definitions": {"electron_barrier_eV": "The substrate's conduction edge less the Fermi level.", "hole_barrier_eV": "The Fermi level less the substrate's valence edge.", "work_of_separation_J_per_m2": "The energy to part the interface into two relaxed slabs, with the film still strained.", "shortest_distance_across_A": "The shortest distance between an atom of the substrate and one of the film.", "interface_dipole_eV": "How far joining raises the film's levels against the substrate's, from where a common vacuum level puts them."}, "search": ["the learned potential PET-MAD, with D3's dispersion, relaxed 32 placings, and has a work of separation of 1.68 J/m² for this one", "AlN ends, before relaxing and in one cell of its face, in Al₂N₂, Al₂N₂ at 1.6 Å", "TiH₂ ends, before relaxing and in one cell of its face, in H, Ti at 0.6 Å, H at 1.3 Å, H at 2.5 Å"], "other_endings": [], "bonding": "shortest distance across 1.70 Å (H–Al, the film's atom first); contacts within 1.17 times their covalent radii and 0.7 Å of both atoms' shortest: H–Al 1.9 per nm² at 1.70 Å, Ti–N 7.5 per nm² at 2.02–2.64 Å, Ti–Al 1.9 per nm² at 2.65 Å", "structure": {"cell_A": [[0.0, 5.372, 0.0], [-9.944, 0.0, 0.0], [0.0, 0.0, 40.96]], "symbols": "Al Al N N Al Al N N Al Al N N Al Al N N Al Al N N Al Al N N Al Al N N Al Al N N Al Al N N Al Al N N Al Al N N Al Al N N Al Al N N Al Al N N Al Al N N Al Al N N Al Al N N Al Al N N Al Al N N Al Al N N Al Al N N Al Al N N Al Al N N Al Al N N H Ti H H Ti H H Ti H H Ti H H Ti H H Ti H H Ti H H Ti H H Ti H H Ti H H Ti H H Ti H H Ti H H Ti H H Ti H H Ti H H Ti H H Ti H H Ti H H Ti H H Ti H H Ti H H Ti H H Ti H", "substrate_atoms": 96, "positions_from_the_learned_potential_A": [[-0.1, 0.73, 6.96], [-2.59, 4.64, 6.95], [-1.86, 0.9, 6.79], [-4.35, 4.48, 6.79], [-9.94, 3.57, 8.27], [-2.48, 1.8, 8.27], [-1.89, 3.58, 8.3], [-4.38, 1.79, 8.31], [-0.01, 0.89, 9.88], [-2.49, 4.48, 9.88], [-1.91, 0.91, 9.86], [-4.39, 4.47, 9.86], [-0.01, 3.58, 11.42], [-2.49, 1.79, 11.42], [-1.9, 3.58, 11.41], [-4.39, 1.79, 11.41], [-0.01, 0.9, 12.96], [-2.49, 4.48, 12.96], [-1.91, 0.9, 12.96], [-4.39, 4.48, 12.96], [-0.01, 3.58, 14.51], [-2.49, 1.79, 14.51], [-1.91, 3.58, 14.51], [-4.39, 1.79, 14.51], [-0.01, 0.9, 16.06], [-2.49, 4.48, 16.06], [-1.91, 0.9, 16.06], [-4.39, 4.48, 16.06], [-0.01, 3.58, 17.62], [-2.49, 1.79, 17.62], [-1.91, 3.58, 17.62], [-4.39, 1.79, 17.62], [-0.01, 0.89, 19.15], [-2.5, 4.48, 19.16], [-1.9, 0.9, 19.17], [-4.39, 4.48, 19.19], [-0.03, 3.57, 20.66], [-2.51, 1.8, 20.68], [-1.93, 3.59, 20.74], [-4.4, 1.79, 20.74], [-0.04, 0.85, 22.22], [-2.5, 4.5, 22.3], [-1.92, 0.91, 22.24], [-4.41, 4.48, 22.35], [-9.88, 3.46, 23.61], [-2.5, 1.93, 23.67], [-1.75, 3.64, 23.8], [-4.34, 1.86, 23.82], [-5.07, 0.73, 6.96], [-7.56, 4.64, 6.95], [-6.84, 0.9, 6.79], [-9.32, 4.48, 6.79], [-4.97, 3.57, 8.27], [-7.46, 1.8, 8.27], [-6.87, 3.58, 8.3], [-9.35, 1.79, 8.31], [-4.98, 0.89, 9.88], [-7.47, 4.48, 9.88], [-6.88, 0.91, 9.86], [-9.37, 4.47, 9.86], [-4.98, 3.58, 11.42], [-7.47, 1.79, 11.42], [-6.88, 3.58, 11.41], [-9.36, 1.79, 11.41], [-4.98, 0.9, 12.96], [-7.47, 4.48, 12.96], [-6.88, 0.9, 12.96], [-9.36, 4.48, 12.96], [-4.98, 3.58, 14.51], [-7.47, 1.79, 14.51], [-6.88, 3.58, 14.51], [-9.36, 1.79, 14.51], [-4.98, 0.9, 16.06], [-7.47, 4.48, 16.06], [-6.88, 0.9, 16.06], [-9.36, 4.48, 16.06], [-4.98, 3.58, 17.62], [-7.47, 1.79, 17.62], [-6.88, 3.58, 17.62], [-9.36, 1.79, 17.62], [-4.98, 0.9, 19.16], [-7.46, 4.48, 19.15], [-6.88, 0.89, 19.17], [-9.36, 4.48, 19.16], [-4.97, 3.58, 20.72], [-7.46, 1.8, 20.68], [-6.86, 3.58, 20.7], [-9.36, 1.79, 20.72], [-4.96, 0.9, 22.31], [-7.48, 4.49, 22.2], [-6.86, 0.89, 22.25], [-9.35, 4.47, 22.19], [-5.14, 3.51, 23.78], [-7.54, 1.79, 23.68], [-7.03, 3.57, 23.76], [-9.39, 1.69, 23.79], [-7.84, 2.11, 34.17], [-7.84, 3.91, 33.42], [-7.84, 0.39, 32.9], [-7.85, 4.02, 31.59], [-7.85, 0.5, 31.01], [-7.85, 2.33, 30.46], [-7.91, 0.57, 29.11], [-7.88, 2.4, 28.5], [-7.86, 4.2, 27.83], [-7.79, 2.37, 26.54], [-6.05, 1.45, 26.19], [-7.38, 0.71, 25.14], [-9.5, 4.8, 34.17], [-9.5, 1.23, 33.42], [-9.5, 3.07, 32.9], [-9.51, 1.34, 31.59], [-9.51, 3.18, 31.01], [-9.51, 5.02, 30.46], [-9.5, 3.28, 29.1], [-9.51, 5.08, 28.42], [-9.51, 1.54, 27.87], [-9.52, 5.14, 26.45], [-7.62, 4.14, 25.78], [-9.51, 3.57, 25.35], [-1.21, 2.11, 34.17], [-1.21, 3.91, 33.42], [-1.22, 0.39, 32.9], [-1.22, 4.02, 31.59], [-1.23, 0.5, 31.01], [-1.23, 2.33, 30.46], [-1.17, 0.57, 29.11], [-1.19, 2.4, 28.52], [-1.22, 4.21, 27.87], [-1.25, 2.4, 26.55], [-9.5, 1.6, 25.87], [-1.8, 0.89, 25.03], [-2.87, 4.8, 34.17], [-2.87, 1.23, 33.42], [-2.87, 3.07, 32.9], [-2.88, 1.34, 31.59], [-2.88, 3.18, 31.01], [-2.88, 5.02, 30.46], [-2.85, 3.21, 29.14], [-2.82, 5.06, 28.64], [-2.85, 1.52, 28.09], [-2.84, 5.08, 26.75], [-1.41, 4.2, 25.84], [-3.1, 3.31, 25.74], [-4.53, 2.11, 34.17], [-4.53, 3.91, 33.42], [-4.53, 0.39, 32.9], [-4.54, 4.02, 31.59], [-4.54, 0.5, 31.01], [-4.54, 2.33, 30.46], [-4.55, 0.51, 29.16], [-4.55, 2.34, 28.68], [-4.55, 4.18, 28.28], [-4.55, 2.38, 26.85], [-3.05, 1.49, 26.25], [-4.52, 0.47, 25.69], [-6.18, 4.8, 34.17], [-6.18, 1.23, 33.42], [-6.19, 3.07, 32.9], [-6.19, 1.34, 31.59], [-6.2, 3.18, 31.01], [-6.2, 5.02, 30.46], [-6.24, 3.21, 29.14], [-6.27, 5.05, 28.62], [-6.23, 1.5, 28.04], [-6.19, 5.04, 26.73], [-4.48, 4.25, 26.51], [-5.81, 3.34, 25.67]], "relaxed_positions_A": [[-0.1, 0.73, 6.96], [-2.59, 4.64, 6.95], [-1.86, 0.9, 6.79], [-4.35, 4.48, 6.79], [-9.94, 3.57, 8.27], [-2.48, 1.8, 8.27], [-1.89, 3.58, 8.3], [-4.38, 1.79, 8.31], [-0.01, 0.89, 9.88], [-2.49, 4.48, 9.88], [-1.91, 0.91, 9.86], [-4.39, 4.47, 9.86], [-0.01, 3.58, 11.42], [-2.49, 1.79, 11.42], [-1.9, 3.58, 11.41], [-4.39, 1.79, 11.41], [-0.01, 0.9, 12.96], [-2.49, 4.48, 12.96], [-1.91, 0.9, 12.96], [-4.39, 4.48, 12.96], [-0.01, 3.58, 14.51], [-2.49, 1.79, 14.51], [-1.91, 3.58, 14.51], [-4.39, 1.79, 14.51], [-0.01, 0.9, 16.06], [-2.49, 4.48, 16.06], [-1.91, 0.9, 16.06], [-4.39, 4.48, 16.06], [-0.01, 3.58, 17.62], [-2.49, 1.79, 17.62], [-1.91, 3.58, 17.62], [-4.39, 1.79, 17.62], [0.0, 0.9, 19.17], [-2.49, 4.49, 19.17], [-1.89, 0.91, 19.17], [-4.38, 4.48, 19.18], [-0.01, 3.58, 20.69], [-2.49, 1.81, 20.71], [-1.91, 3.61, 20.74], [-4.38, 1.79, 20.74], [0.01, 0.89, 22.28], [-2.47, 4.53, 22.32], [-1.87, 0.93, 22.26], [-4.37, 4.48, 22.34], [-9.79, 3.54, 23.68], [-2.41, 1.94, 23.72], [-1.69, 3.67, 23.8], [-4.25, 1.86, 23.83], [-5.07, 0.73, 6.96], [-7.56, 4.64, 6.95], [-6.84, 0.9, 6.79], [-9.32, 4.48, 6.79], [-4.97, 3.57, 8.27], [-7.46, 1.8, 8.27], [-6.87, 3.58, 8.3], [-9.35, 1.79, 8.31], [-4.98, 0.89, 9.88], [-7.47, 4.48, 9.88], [-6.88, 0.91, 9.86], [-9.37, 4.47, 9.86], [-4.98, 3.58, 11.42], [-7.47, 1.79, 11.42], [-6.88, 3.58, 11.41], [-9.36, 1.79, 11.41], [-4.98, 0.9, 12.96], [-7.47, 4.48, 12.96], [-6.88, 0.9, 12.96], [-9.36, 4.48, 12.96], [-4.98, 3.58, 14.51], [-7.47, 1.79, 14.51], [-6.88, 3.58, 14.51], [-9.36, 1.79, 14.51], [-4.98, 0.9, 16.06], [-7.47, 4.48, 16.06], [-6.88, 0.9, 16.06], [-9.36, 4.48, 16.06], [-4.98, 3.58, 17.62], [-7.47, 1.79, 17.62], [-6.88, 3.58, 17.62], [-9.36, 1.79, 17.62], [-4.97, 0.9, 19.18], [-7.45, 4.48, 19.16], [-6.87, 0.9, 19.17], [-9.35, 4.48, 19.15], [-4.94, 3.59, 20.75], [-7.43, 1.8, 20.72], [-6.84, 3.58, 20.69], [-9.34, 1.8, 20.73], [-4.92, 0.91, 22.36], [-7.44, 4.49, 22.2], [-6.83, 0.89, 22.27], [-9.31, 4.5, 22.19], [-5.05, 3.54, 23.86], [-7.51, 1.72, 23.79], [-6.97, 3.52, 23.7], [-9.38, 1.73, 23.87], [-8.0, 1.81, 34.26], [-8.0, 3.62, 33.5], [-8.0, 0.09, 32.99], [-8.01, 3.73, 31.68], [-8.01, 0.2, 31.09], [-8.01, 2.03, 30.54], [-8.08, 0.35, 29.18], [-8.06, 2.2, 28.54], [-8.05, 4.0, 27.85], [-7.98, 2.2, 26.5], [-6.23, 1.33, 26.31], [-7.19, 0.46, 25.01], [-9.65, 4.5, 34.26], [-9.65, 0.93, 33.5], [-9.66, 2.78, 32.99], [-9.66, 1.04, 31.68], [-9.67, 2.89, 31.09], [-9.67, 4.72, 30.54], [-9.67, 3.05, 29.15], [-9.7, 4.88, 28.52], [-9.7, 1.35, 27.82], [-10.09, 5.0, 26.68], [-7.37, 3.91, 25.64], [-9.26, 4.4, 25.04], [-1.37, 1.81, 34.26], [-1.37, 3.62, 33.5], [-1.37, 0.09, 32.99], [-1.38, 3.73, 31.68], [-1.38, 0.2, 31.09], [-1.38, 2.03, 30.54], [-1.34, 0.38, 29.19], [-1.37, 2.24, 28.58], [-1.42, 4.02, 27.96], [-1.45, 2.31, 26.6], [-9.98, 1.27, 25.87], [-1.77, 0.68, 25.13], [-3.02, 4.5, 34.26], [-3.03, 0.93, 33.5], [-3.03, 2.78, 32.99], [-3.04, 1.04, 31.68], [-3.04, 2.89, 31.09], [-3.04, 4.72, 30.54], [-3.01, 3.04, 29.23], [-3.0, 4.9, 28.74], [-3.02, 1.35, 28.08], [-3.0, 5.01, 26.83], [-1.67, 4.11, 25.8], [-3.35, 3.29, 25.61], [-4.68, 1.81, 34.26], [-4.68, 3.62, 33.5], [-4.68, 0.09, 32.99], [-4.69, 3.73, 31.68], [-4.7, 0.2, 31.09], [-4.69, 2.03, 30.54], [-4.72, 0.32, 29.25], [-4.69, 2.16, 28.77], [-4.7, 3.99, 28.35], [-4.68, 2.27, 26.91], [-3.19, 1.41, 26.2], [-4.67, 0.38, 25.67], [-6.34, 4.5, 34.26], [-6.34, 0.93, 33.5], [-6.34, 2.78, 32.99], [-6.35, 1.04, 31.68], [-6.35, 2.89, 31.09], [-6.35, 4.72, 30.54], [-6.41, 2.99, 29.22], [-6.43, 4.84, 28.72], [-6.4, 1.3, 28.13], [-6.33, 4.91, 26.83], [-4.64, 4.18, 26.57], [-5.79, 3.05, 25.65]], "largest_force_eV_per_A": 0.043}, "notes_on_the_results": {"warnings": ["The joined cell has rearranged, moving an atom of H in TiH₂ by 1.3 Å, and another search could end elsewhere."]}, "run_times": ["structure search with the learned potential PET-MAD and D3 (168 atoms): 267 s on 16 vCPUs (Intel Xeon).", "r²SCAN+rVV10 potentials and edges of a bulk crystal in our DFT code (4 atoms): 4 s on 16 vCPUs (AMD EPYC).", "HSE06 band edges of a bulk crystal in our DFT code (4 atoms): 8 s on 16 vCPUs (Intel Xeon).", "r²SCAN+rVV10 relaxation of a slab in our DFT code, 3 runs (72 to 168 atoms): 52 to 506 s each on 16 vCPUs (AMD EPYC, Intel Xeon).", "r²SCAN+rVV10 single point of a slab in our DFT code, 3 runs (72 to 168 atoms): 35 to 176 s each on 16 vCPUs (AMD EPYC, Intel Xeon)."]}